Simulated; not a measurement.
{"material": "P4/mmm Ba₂Nb₅O₉(001) on R3m BaTiO₃(11-20)", "family": "metals on semiconductors and insulators", "design": {"substrate": "BaTiO3 R3m", "film": "Ba2Nb5O9", "fit": 1}, "method": "One abrupt interface between two stoichiometric slabs in vacuum, at 0 K, with the film strained to the substrate. Indices are on the axes of each space group's standard setting. Each crystal was relaxed beforehand in r²SCAN+rVV10 in VASP. The learned potential PET-MAD ranked its faces and endings, and with D3 chose the arrangement, and but for magnetic metals and some other magnets set the film's thinning and inner displacements and each slab's far face, which DFT holds as they are. r²SCAN+rVV10 in our DFT code (PAW, 480 eV, dipole correction) relaxed up to 6 Å on each side of the interface, and the same atoms of each slab alone, for up to three pairs of endings. The values are those of the pair with the highest work of separation less the cost of its two cuts, which is the potential's less what the bare slabs gain in DFT. Band edges are those of the unstrained bulk crystals in HSE06, plus any spin–orbit shift from r²SCAN in VASP, lined up by the atoms' potentials in each slab's middle, and followed to the interface along any field there.", "check_against_measurements": {"summary": "The barriers were compared with published measurements on 249 pairs, whatever face was measured and with a pair's two barriers related by its measured gap, and were 0.45 eV off for electrons and 0.53 for holes (root mean square), with the largest misses on wide gaps. Their differences between two substrates under one metal beat predicting none, though for electrons only narrowly without the gaps of over 5 eV, but those between two metals on one substrate didn't: they were 0.44 eV off against 0.38, though 70% of those measured at 0.2 eV or more had the right sign. The works were compared with those of 62 pairs, mostly from liquid drops on ceramics or glass and then raised by 28% (the median by which the solid metals' calculated surface energies exceed their liquids' measured surface tensions), and were 0.76 J/m² too high on average, most of all on nitrides, SiC and diamond, and their differences were worse than predicting none (1.04 against 0.54 J/m²). The dipole is unchecked. Where two metals' barriers were calculated to differ by 0.65 eV or more, the measured difference was typically a third of that, so a ranking of metals is the calculation's, and may not hold in real contacts. The 25 electron barriers that were calculated at 0.6 eV or less, with 1.5 eV or more for holes, were 0.5 eV too low on average. About a fifth of the library was added after this comparison: most of its magnets, ordered alloys and semimetals, every crystal of over 24 atoms, and those with Pr, Nd or a noble gas. Eleven electron barriers with those metals, seven of them Cr's, were then 0.77 eV off, or 0.43 without Cr on BN, which was 2.2 eV too low. Three more were stopped unfinished.", "properties": {"electron barrier": {"bar": "missed, with an error in a change of substrate of 0.63 eV, against a bar of 0.40 and 1.31 for predicting no change", "least_change_taken_as_resolved": "0.65 eV"}, "hole barrier": {"bar": "missed, with an error in a change of substrate of 0.80 eV, against a bar of 0.40 and 1.71 for predicting no change", "least_change_taken_as_resolved": "0.8 eV"}}, "failed": {"a barrier's change between two metals on one substrate": "an error of 0.44 eV, against a bar of 0.40 and 0.38 for predicting no change", "work of separation": "an error in a change of 1.04 J/m², against a bar of 0.45 and 0.54 for predicting no change"}}, "known_limit": "Against measurements of liquid metals on crystals with a gap, this method's works of separation did worse than predicting no change. They are those of ideal, clean faces, and can be many times the measured ones, above all on diamond, SiC and nitrides.", "warnings": ["Nothing tests how far the two crystals would react in time, or whether this interface could be grown. Other faces, endings or oxygen contents can give very different values."], "caution": "Some of these results are doubtful; see the notes after them.", "substrate": {"formula": "BaTiO3", "space_group": "R3m", "lattice_lengths_A": [5.654, 5.654, 6.944], "face": "(11-20)", "cells_in_the_ending": 1, "outer_planes_before_relaxing": "O, BaTiO at 1.4 Å, O₂ at 2.8 Å (the cut goes through a plane of O₂, and leaves it partly filled, with O)", "on_the_relaxed_bare_face": "each element's outermost atom lies at a depth of 0.0 Å for O, 1.0 Å for Ba and 1.2 Å for Ti", "hse06_gap_eV": 3.67, "r2scan_rvv10_gap_without_spin_orbit_coupling_eV": 2.6, "spin_orbit_coupling_included": true, "bare_ionisation_energy_eV": 7.08, "bare_electron_affinity_eV": 3.42}, "film": {"formula": "Ba2Nb5O9", "space_group": "P4/mmm", "lattice_lengths_A": [4.168, 4.168, 12.203], "face": "(001)", "cells_in_the_ending": 1, "outer_planes_before_relaxing": "NbO₂, Nb₂O at 2.1 Å", "on_the_relaxed_bare_face": "each element's outermost atom lies at a depth of 0.0 Å for O, 0.1 Å for Nb and 6.1 Å for Ba", "note": "The lattice lengths are the unstrained crystal's, and the bare levels the strained film's.", "bare_work_function_eV": 2.99}, "fit": "4 cells of Ba₂Nb₅O₉(001) on 3 of BaTiO₃(11-20), with [110] along [1-102], in 68.0 Å² and 169 atoms; the film is strained by +1.8% and −3.9% in the plane and +0.9% along its normal", "values": {"electron_barrier_eV": 0.24, "hole_barrier_eV": 3.42, "work_of_separation_J_per_m2": 1.25, "shortest_distance_across_A": 2.03, "interface_dipole_eV": -0.67}, "standard_errors": {"electron_barrier_eV": 0.2, "hole_barrier_eV": 0.2, "interface_dipole_eV": 0.2}, "definitions": {"electron_barrier_eV": "The substrate's conduction edge less the Fermi level.", "hole_barrier_eV": "The Fermi level less the substrate's valence edge.", "work_of_separation_J_per_m2": "The energy to part the interface into two relaxed slabs, with the film still strained.", "shortest_distance_across_A": "The shortest distance between an atom of the substrate and one of the film.", "interface_dipole_eV": "How far joining raises the film's levels against the substrate's, from where a common vacuum level puts them.", "standard_errors": "Rough allowances for tied endings, a field in a slab, charge in r²SCAN's bands or a semimetal's gap on the k-mesh. They aren't statistical, and leave out the method's own error."}, "search": ["the learned potential PET-MAD, with D3's dispersion, relaxed 32 placings of 2 pairs of endings, and has a work of separation of 1.48 J/m² for this one", "BaTiO₃ ends, before relaxing and in one cell of its face, in O, BaTiO at 1.4 Å, O₂ at 2.8 Å (the cut goes through a plane of O₂, and leaves it partly filled, with O)", "Ba₂Nb₅O₉ ends, before relaxing and in one cell of its face, in NbO₂, Nb₂O at 2.1 Å"], "other_endings": ["in the same DFT with Ba₂Nb₅O₉ ending in BaO, NbO₂ at 2.1 Å, which ranks 0.28 J/m² behind: electron barrier 0.19 eV, hole barrier 3.48 eV, dipole −1.48 eV and work of separation 0.97 J/m², with a bare work function of 2.13 eV for Ba₂Nb₅O₉ and Ba–O nearest across (its joined cell's furthest atom, of O, moved 0.37 Å; less sure, for charge in r²SCAN's own bands and a rearranged bare slab)"], "bonding": "shortest distance across 2.03 Å (Nb–O, the film's atom first); contacts within 1.17 times their covalent radii and 0.7 Å of both atoms' shortest: Nb–O 4.4 per nm² at 2.03–2.11 Å, O–Ba 2.9 per nm² at 3.06–3.08 Å, Nb–Ba 1.5 per nm² at 3.56 Å", "structure": {"cell_A": [[0.015, 5.664, 0.0], [-12.005, 0.0, 0.0], [0.0, 0.0, 44.8]], "symbols": "O Ba Ti O O O Ba Ti O O O Ba Ti O O O Ba Ti O O O Ba Ti O O O Ba Ti O O O Ba Ti O O O Ba Ti O O O Ba Ti O O O Ba Ti O O O Ba Ti O O O Ba Ti O O O Ba Ti O O O Ba Ti O O O Ba Ti O O O Ba Ti O O O Ba Ti O O O Ba Ti O O O Ba Ti O O O Ba Ti O O O Ba Ti O O Ba O Nb O O O Ba O O Nb Nb Nb O Nb O O Ba O Nb O O O Ba O O Nb Nb Nb O Nb O O Ba O Nb O O O Ba O O Nb Nb Nb O Nb O O Ba O Nb O O O Ba O O Nb Nb Nb O Nb O O", "substrate_atoms": 105, "positions_from_the_learned_potential_A": [[-6.03, 4.23, 6.57], [-4.01, 5.64, 7.61], [-6.0, 3.03, 7.83], [-4.04, 2.67, 7.75], [-6.03, 4.16, 9.24], [-6.05, 1.24, 9.09], [-4.0, 2.82, 10.6], [-5.95, 0.08, 10.55], [-4.06, 5.61, 10.55], [-6.04, 1.34, 11.97], [-6.03, 4.17, 12.0], [-3.99, 5.66, 13.4], [-5.96, 2.89, 13.4], [-4.06, 2.77, 13.4], [-6.03, 4.17, 14.8], [-6.04, 1.34, 14.83], [-4.0, 2.83, 16.23], [-5.96, 0.05, 16.23], [-4.05, 5.6, 16.23], [-6.04, 1.34, 17.62], [-6.03, 4.17, 17.66], [-3.99, 5.66, 19.05], [-5.96, 2.89, 19.05], [-4.06, 2.77, 19.05], [-6.04, 4.19, 20.48], [-6.03, 1.35, 20.58], [-4.0, 2.81, 21.83], [-5.96, 0.03, 21.9], [-4.08, 5.59, 21.95], [-6.07, 1.23, 23.48], [-6.1, 4.12, 23.27], [-3.96, 5.64, 24.84], [-5.91, 2.92, 24.58], [-4.06, 2.73, 24.58], [-5.81, 4.13, 25.97], [-2.03, 4.23, 6.57], [-0.0, 5.64, 7.61], [-2.0, 3.03, 7.83], [-0.04, 2.67, 7.75], [-2.03, 4.16, 9.24], [-2.04, 1.24, 9.09], [0.0, 2.82, 10.6], [-1.94, 0.08, 10.55], [-0.06, 5.61, 10.55], [-2.04, 1.34, 11.97], [-2.03, 4.17, 12.0], [0.01, 5.66, 13.4], [-1.95, 2.89, 13.4], [-0.06, 2.77, 13.4], [-2.03, 4.17, 14.8], [-2.04, 1.34, 14.83], [0.0, 2.83, 16.23], [-1.96, 0.05, 16.23], [-0.05, 5.6, 16.23], [-2.04, 1.34, 17.62], [-2.03, 4.17, 17.66], [0.01, 5.66, 19.05], [-1.95, 2.89, 19.05], [-0.06, 2.77, 19.05], [-2.03, 4.16, 20.52], [-2.03, 1.31, 20.5], [-11.98, 2.79, 21.83], [-1.93, 5.62, 21.84], [-0.06, 5.57, 21.93], [-2.04, 1.4, 23.18], [-2.05, 4.29, 23.47], [-0.06, 5.62, 24.83], [-1.95, 2.63, 24.49], [-0.07, 2.73, 24.59], [-2.06, 1.43, 25.9], [-10.03, 4.23, 6.57], [-8.01, 5.64, 7.61], [-10.0, 3.03, 7.83], [-8.04, 2.67, 7.75], [-10.03, 4.16, 9.24], [-10.05, 1.24, 9.09], [-8.0, 2.82, 10.6], [-9.95, 0.08, 10.55], [-8.06, 5.61, 10.55], [-10.04, 1.34, 11.97], [-10.04, 4.17, 12.0], [-7.99, 5.66, 13.4], [-9.96, 2.89, 13.4], [-8.06, 2.77, 13.4], [-10.04, 4.17, 14.8], [-10.04, 1.34, 14.83], [-8.0, 2.83, 16.23], [-9.97, 0.05, 16.23], [-8.06, 5.6, 16.23], [-10.04, 1.34, 17.62], [-10.04, 4.17, 17.66], [-7.99, 5.66, 19.05], [-9.96, 2.89, 19.05], [-8.06, 2.77, 19.05], [-10.02, 4.18, 20.48], [-10.04, 1.35, 20.57], [-8.0, 2.79, 21.86], [-9.95, 0.03, 21.9], [-8.07, 5.61, 21.95], [-10.07, 1.23, 23.45], [-9.97, 4.12, 23.27], [-8.0, 5.52, 24.91], [-10.0, 2.92, 24.6], [-8.12, 2.65, 24.86], [-10.31, 4.11, 25.97], [-11.05, 1.35, 38.12], [-11.06, 4.18, 38.23], [-11.05, 4.18, 36.23], [-9.55, 2.76, 36.25], [-0.55, 2.76, 36.25], [-11.06, 4.18, 34.25], [-11.05, 1.35, 34.11], [-9.57, 2.76, 32.24], [-0.56, 2.77, 32.18], [-11.07, 4.19, 32.08], [-9.54, 2.75, 30.11], [-0.56, 2.76, 30.01], [-11.07, 1.35, 30.11], [-10.95, 4.16, 27.95], [-9.54, 2.73, 28.05], [-0.51, 2.79, 27.94], [-5.05, 1.35, 38.12], [-5.06, 4.18, 38.23], [-5.05, 4.18, 36.23], [-3.55, 2.76, 36.25], [-6.55, 2.76, 36.25], [-5.05, 4.18, 34.25], [-5.05, 1.35, 34.11], [-3.54, 2.77, 32.18], [-6.54, 2.76, 32.24], [-5.03, 4.19, 32.08], [-3.53, 2.75, 30.01], [-6.56, 2.76, 30.1], [-5.05, 1.35, 30.11], [-5.15, 4.16, 27.95], [-3.59, 2.79, 27.94], [-6.58, 2.74, 28.05], [-2.04, 4.18, 38.12], [-2.07, 1.34, 38.23], [-2.05, 1.35, 36.23], [-0.54, 5.6, 36.25], [-3.55, 5.6, 36.25], [-2.06, 1.35, 34.25], [-2.04, 4.18, 34.11], [-0.55, 5.59, 32.14], [-3.53, 5.59, 32.14], [-2.05, 1.35, 32.04], [-0.55, 5.61, 29.96], [-3.53, 5.62, 29.95], [-2.05, 4.19, 30.04], [-2.05, 1.4, 27.93], [-0.49, 5.6, 27.86], [-3.6, 5.6, 27.86], [-8.04, 4.18, 38.12], [-8.07, 1.34, 38.23], [-8.06, 1.35, 36.23], [-6.55, 5.6, 36.25], [-9.55, 5.6, 36.25], [-8.06, 1.35, 34.25], [-8.05, 4.18, 34.11], [-6.54, 5.6, 32.22], [-9.56, 5.6, 32.22], [-8.06, 1.34, 32.11], [-6.54, 5.6, 30.06], [-9.54, 5.61, 30.06], [-8.05, 4.18, 30.18], [-8.06, 1.38, 28.16], [-6.58, 5.62, 27.99], [-9.5, 5.62, 27.99]], "relaxed_positions_A": [[-6.03, 4.23, 6.57], [-4.01, 5.64, 7.61], [-6.0, 3.03, 7.83], [-4.04, 2.67, 7.75], [-6.03, 4.16, 9.24], [-6.05, 1.24, 9.09], [-4.0, 2.82, 10.6], [-5.95, 0.08, 10.55], [-4.06, 5.61, 10.55], [-6.04, 1.34, 11.97], [-6.03, 4.17, 12.0], [-3.99, 5.66, 13.4], [-5.96, 2.89, 13.4], [-4.06, 2.77, 13.4], [-6.03, 4.17, 14.8], [-6.04, 1.34, 14.83], [-4.0, 2.83, 16.23], [-5.96, 0.05, 16.23], [-4.05, 5.6, 16.23], [-6.04, 1.34, 17.62], [-6.03, 4.17, 17.66], [-3.99, 5.66, 19.05], [-5.96, 2.89, 19.05], [-4.06, 2.77, 19.05], [-6.03, 4.19, 20.47], [-6.04, 1.36, 20.56], [-4.01, 2.81, 21.83], [-5.99, 0.03, 21.89], [-4.06, 5.6, 21.94], [-6.05, 1.23, 23.48], [-6.1, 4.13, 23.26], [-3.96, 5.64, 24.83], [-5.93, 2.93, 24.58], [-4.04, 2.74, 24.58], [-5.79, 4.14, 25.95], [-2.03, 4.23, 6.57], [-0.0, 5.64, 7.61], [-2.0, 3.03, 7.83], [-0.04, 2.67, 7.75], [-2.03, 4.16, 9.24], [-2.04, 1.24, 9.09], [0.0, 2.82, 10.6], [-1.94, 0.08, 10.55], [-0.06, 5.61, 10.55], [-2.04, 1.34, 11.97], [-2.03, 4.17, 12.0], [0.01, 5.66, 13.4], [-1.95, 2.89, 13.4], [-0.06, 2.77, 13.4], [-2.03, 4.17, 14.8], [-2.04, 1.34, 14.83], [0.0, 2.83, 16.23], [-1.96, 0.05, 16.23], [-0.05, 5.6, 16.23], [-2.04, 1.34, 17.62], [-2.03, 4.17, 17.66], [0.01, 5.66, 19.05], [-1.95, 2.89, 19.05], [-0.06, 2.77, 19.05], [-2.02, 4.17, 20.51], [-2.03, 1.31, 20.48], [-11.99, 2.8, 21.83], [-1.96, 5.62, 21.83], [-0.04, 5.58, 21.93], [-2.03, 1.41, 23.18], [-2.04, 4.3, 23.46], [-0.06, 5.63, 24.82], [-1.97, 2.64, 24.48], [-0.06, 2.73, 24.58], [-2.05, 1.44, 25.9], [-10.03, 4.23, 6.57], [-8.01, 5.64, 7.61], [-10.0, 3.03, 7.83], [-8.04, 2.67, 7.75], [-10.03, 4.16, 9.24], [-10.05, 1.24, 9.09], [-8.0, 2.82, 10.6], [-9.95, 0.08, 10.55], [-8.06, 5.61, 10.55], [-10.04, 1.34, 11.97], [-10.04, 4.17, 12.0], [-7.99, 5.66, 13.4], [-9.96, 2.89, 13.4], [-8.06, 2.77, 13.4], [-10.04, 4.17, 14.8], [-10.04, 1.34, 14.83], [-8.0, 2.83, 16.23], [-9.97, 0.05, 16.23], [-8.06, 5.6, 16.23], [-10.04, 1.34, 17.62], [-10.04, 4.17, 17.66], [-7.99, 5.66, 19.05], [-9.96, 2.89, 19.05], [-8.06, 2.77, 19.05], [-10.01, 4.19, 20.47], [-10.04, 1.35, 20.56], [-8.01, 2.79, 21.86], [-9.97, 0.03, 21.89], [-8.05, 5.62, 21.94], [-10.05, 1.23, 23.46], [-9.96, 4.13, 23.27], [-8.01, 5.52, 24.9], [-10.02, 2.92, 24.59], [-8.08, 2.65, 24.87], [-10.31, 4.12, 25.95], [-11.04, 1.37, 38.1], [-11.05, 4.19, 38.2], [-11.04, 4.2, 36.21], [-9.55, 2.78, 36.23], [-0.54, 2.78, 36.23], [-11.05, 4.2, 34.23], [-11.05, 1.37, 34.08], [-9.56, 2.78, 32.22], [-0.55, 2.78, 32.18], [-11.06, 4.2, 32.05], [-9.55, 2.78, 30.09], [-0.54, 2.78, 30.01], [-11.06, 1.36, 30.09], [-10.95, 4.17, 27.96], [-9.53, 2.75, 28.04], [-0.51, 2.79, 27.95], [-5.04, 1.37, 38.1], [-5.05, 4.19, 38.2], [-5.04, 4.2, 36.21], [-3.54, 2.78, 36.23], [-6.55, 2.78, 36.23], [-5.05, 4.2, 34.23], [-5.04, 1.37, 34.08], [-3.53, 2.78, 32.17], [-6.53, 2.78, 32.22], [-5.02, 4.2, 32.05], [-3.54, 2.78, 30.01], [-6.54, 2.79, 30.09], [-5.04, 1.36, 30.09], [-5.14, 4.17, 27.96], [-3.58, 2.79, 27.95], [-6.57, 2.75, 28.04], [-2.03, 4.2, 38.1], [-2.06, 1.36, 38.2], [-2.05, 1.37, 36.21], [-0.53, 5.61, 36.23], [-3.54, 5.61, 36.23], [-2.05, 1.36, 34.23], [-2.03, 4.2, 34.08], [-0.55, 5.61, 32.14], [-3.53, 5.61, 32.13], [-2.05, 1.36, 32.02], [-0.53, 5.61, 29.95], [-3.54, 5.61, 29.95], [-2.04, 4.2, 30.04], [-2.05, 1.4, 27.93], [-0.49, 5.61, 27.86], [-3.58, 5.61, 27.86], [-8.03, 4.2, 38.1], [-8.06, 1.36, 38.2], [-8.05, 1.37, 36.21], [-6.54, 5.61, 36.23], [-9.54, 5.61, 36.23], [-8.05, 1.36, 34.23], [-8.04, 4.2, 34.08], [-6.53, 5.61, 32.19], [-9.55, 5.61, 32.19], [-8.05, 1.36, 32.08], [-6.53, 5.61, 30.04], [-9.55, 5.61, 30.04], [-8.04, 4.2, 30.13], [-8.05, 1.4, 28.11], [-6.58, 5.64, 27.98], [-9.5, 5.64, 27.98]], "largest_force_eV_per_A": 0.074}, "notes_on_the_results": {"warnings": ["BaTiO₃'s bare levels, and so the dipole, are those of its partly filled plane, and may be far from a real surface's. So may the line-up, where the crystals hardly bond.", "The Fermi level has reached r²SCAN's own conduction band, whose carriers hold it back, so the barriers are less sure. The edges are read just behind the relaxed atoms.", "The joined cell has rearranged, moving an atom of O in BaTiO₃ by 2.7 Å, and another search could end elsewhere.", "Alone, the slab of BaTiO₃ has rearranged, moving an atom of O by 2.8 Å, much as in the joined cell. Its bare levels are that slab's, and the work is measured against it."]}, "run_times": ["structure search with the learned potential PET-MAD and D3 (169 atoms): 475 s on 16 vCPUs (AMD EPYC).", "r²SCAN+rVV10 potentials and edges of a bulk crystal in our DFT code (5 atoms): 8 s on 16 vCPUs (Intel Xeon).", "HSE06 band edges of a bulk crystal in our DFT code (5 atoms): 6 s on 16 vCPUs (AMD EPYC).", "r²SCAN+rVV10 relaxation of a slab in our DFT code, 4 runs (64 to 169 atoms): 552 to 6,067 s each on 16 vCPUs (Intel Xeon).", "r²SCAN+rVV10 single point of a slab in our DFT code (169 atoms): 1,182 s on 60 vCPUs (AMD EPYC).", "r²SCAN+rVV10 relaxation of a slab in our DFT code, 2 runs (105 to 169 atoms): 128 to 2,023 s each on 16 vCPUs (Intel Xeon).", "r²SCAN+rVV10 single point of a slab in our DFT code (105 atoms): 336 s on 16 vCPUs (Intel Xeon).", "r²SCAN+rVV10 single point of a slab in our DFT code, 2 runs (64 atoms): 336 to 417 s each on 16 vCPUs (Intel Xeon).", "r²SCAN+rVV10 single point of a slab in our DFT code (169 atoms): 329 s on 60 vCPUs (Intel Xeon)."]}